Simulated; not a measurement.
{"reaction": "Rh(acac) + HI → RhH(acac)I", "what": "Oxidative addition in the gas: the metal inserts into the I–H bond of HI.", "abbreviations": {"acac": "acetylacetonate, C5H7O2"}, "about": "One reaction of two uncharged molecules in the gas. The first is a precursor for atomic layer or chemical vapour deposition, a fragment of one or the product of its earlier exchanges, and the other a co-reactant, etchant, by-product or radical that it may meet. Such reactions run where doses overlap, and are only analogues of those on a surface. The reaction was listed by rule, so the same pair may react faster in another way, and its molecules may never have been made. Each is taken as a monomer, though some, such as BH3 and many of Al's, dimerise. Formulas show which atoms are joined, and no multiple bonds.", "method": {"program": "PySCF 2.15.1, in Gaussian basis sets with density fitting. Elements beyond Kr have scalar-relativistic core potentials, and lighter ones no relativity.", "search": "The learned potential OrbMol-v2 searched each molecule's shapes, conformers and spins. It sought the path from random guesses with the bonds half made, and by drawing the free molecules together, and followed each saddle down on both sides. Isomers of one complex are taken to interconvert freely.", "structures": "The lowest few forms of each molecule and the lowest path's saddles were relaxed in ωB97X-D3(BJ), in def2-TZVP with def2-SVP on C and H. So were that path's intermediates, and the reactants' complex and the deepest one where the potential binds them by over 34 kJ/mol, in one whole spin. That functional also gave the harmonic vibrations (by finite differences), the dipoles, the Mayer bond orders and the Hirshfeld charges, whose free atoms are spherical, spin-restricted Hartree–Fock ones.", "energies": "Single points on those structures in def2-TZVPD, with no counterpoise correction. ωB97M-V is the main method, and each molecule has the spin that is lowest in it. Open shells are unrestricted, and so is a singlet saddle, pair's complex or molecule with a partly filled d shell, where ωB97X-D3(BJ) finds that lower. Those states were tested for stability only in that functional, from which the others start. The d⁰ molecules of Cr, Ru and Os were tested too, unless a doubt says otherwise, but are taken as open shells only where all four functionals prefer that by 8 kJ/mol or more, since exact exchange favours it. Other singlet molecules are restricted and untested. r²SCAN has no exact exchange, and usually puts barriers too low. Spin–orbit coupling is left out, but for the levels of free O, OH and halogen atoms, which are from separate first-order PBE0 runs in our DFT code.", "CCSD(T)": "On restricted Hartree–Fock orbitals with a frozen core, in def2-TZVPP, plus MP2's change on going to def2-QZVPP. It isn't extrapolated to a complete basis. Transition metals' outer s and p shells, and the d shells of Ga to Br and In to I, are correlated in these valence bases with no counterpoise correction, which overbinds their saddles and complexes (by up to 26 kJ/mol, or 39%, in a few tests in MP2).", "thermal_terms": "Ideal gases at 1 bar, of rigid rotors with unscaled harmonic vibrations, each in one conformer. The entropy of modes under about 100 cm⁻¹ is damped by Grimme's formula. All the methods share these terms.", "rates": "Transition-state theory from the free reactants over each saddle, with Eckart's tunnelling. That is in series with their meeting, as hard spheres 5 Å across, and with the products' parting, by detailed balance with such a meeting (or for a single product, with its falling apart at kT/h). They're forward rates, in the limit of high pressure, with any complex in a steady state. An error of 10 kJ/mol changes one eightfold at 300 °C. The shared entropies' error can be tenfold too, and isn't in the spread."}, "known_errors": ["Against measurements on small molecules, ωB97M-V missed three of our five marks. Its reaction enthalpies are off by 7 kJ/mol on average (8%) in 27 cases with no transition metal, which passed, and by 20 (24%) in 14 with one, which missed. Its 16 rates of abstraction are off threefold on average, which passed. Its 12 other rates are off twentyfold, and their changes between like cases by 106%, which missed. The worst are its only two of transition metals: Ti(NMe2)4 with NH3 is ten million times too slow, for no known reason, and Fe(CO)4 with H2, which changes spin, 20,000 times too fast. Its 20 activation energies are off by 7 kJ/mol (42%), which missed. In that order CCSD(T), which lacks that Ti case, is off by 6%, 16%, elevenfold, eightfold and 21%. Four more cases have no calculated rate. Nearly all the rates are of silanes and germanes, and none is of Mo, W, Ru, Rh or Ir, nor of an exchange between centres, a silylation, an addition to an oxo or a transfer of O.", "In 47 random cases with a rate, most of them small, a separate search from other random starts gave one over ten times higher in 1 (2%), by 300,000 times, and over ten times lower in 2.", "DFT refines only the potential's lowest saddle for a stage, unless that fails. "], "molecules": {"Rh(acac)": {"spin": "triplet", "other_spins_over_it_kJ_mol": {"singlet, as one determinant that mixes spins (⟨S²⟩ is 0.48 in ωB97M-V), so the pure spin's gap can be twice this": {"ωB97M-V": 2.5, "PW6B95-D3(BJ)": -4.1, "PBE0-D3(BJ)": 1.7, "r²SCAN-D4": -6.0}}, "charges_e": ["Rh +0.36"], "dipole_D": 0.15, "symmetry_number": 2}, "HI": {"spin": "singlet", "reacting_bonds": ["I–H 1.61 Å, order 0.99"], "charges_e": ["I -0.06"], "dipole_D": 0.51, "symmetry_number": 1}, "RhH(acac)I": {"spin": "singlet", "reacting_bonds": ["Rh–I 2.54 Å, order 1.06", "Rh–H 1.49 Å, order 0.95"], "charges_e": ["Rh +0.41"], "dipole_D": 6.87, "symmetry_number": 1}}, "the_parted_bond_in_the_product": "I–H 2.85 Å, order 0.04", "reaction_enthalpy_at_298_K_kJ_mol": {"ωB97M-V": -174.1, "PW6B95-D3(BJ)": -188.7, "PBE0-D3(BJ)": -194.8, "r²SCAN-D4": -239.2, "CCSD(T)": -210.4, "range": "65.1 kJ/mol, 32% of their mean size", "signs": "agree"}, "of_which_zero_point_kJ_mol": 12.1, "reaction_entropy_at_298_K_J_mol_K": -156.6, "ωB97M-V_reaction_free_energy_at_1_bar_kJ_mol": {"100 °C": -115.2, "200 °C": -98.8, "300 °C": -82.5, "400 °C": -66.1}, "paths": [{"whole_spin": "singlet", "tries": 80, "path": "The lowest found. A lower one may exist.", "stages": [{"no_saddle_in_DFT": "On the potential the free reactants can fall together into the product with no barrier. ωB97X-D3(BJ) single points at 20 places on that approach, from +3 to -202 kJ/mol over those molecules in their lowest spins, rise by 4 kJ/mol, so there may be a barrier of up to about that, but a search from their top found no saddle of this reaction."}]}, {"whole_spin": "triplet", "tries": 80, "path": "The lowest found. A lower one may exist.", "stages": [{"no_barrier": "On the potential the free reactants can fall together into the product with no barrier. ωB97X-D3(BJ) single points at 22 places on that approach, from +2 to -134 kJ/mol over those molecules in their lowest spins, show none over 4 kJ/mol, though one between two of them wouldn't show, and that functional and basis tend to bind more than ωB97M-V does."}], "lowest_complexes_found": [{"what": "the reactants' complex", "enthalpy_over_the_free_reactants_at_298_K_kJ_mol": {"ωB97M-V": -69.5, "PW6B95-D3(BJ)": -72.4, "PBE0-D3(BJ)": -77.5, "r²SCAN-D4": -89.5, "range": "20.0 kJ/mol, 26% of their mean size", "signs": "agree"}, "entropy_at_298_K_J_mol_K": -131.0, "parting": ["I–H 1.62 Å, order 0.94"], "forming": ["Rh–I 2.62 Å, order 0.59", "Rh–H 3.13 Å, order 0.00"], "charge_on_the_first_reactants_atoms_e": -0.16, "spin_on_them": 1.96}]}], "rates": {"whole_spin": "singlet", "no_saddle": "The methods enter only by the reaction's free energy, so their agreement says nothing of the rate's error.", "°C": [100, 200, 300, 400], "log10_rate_constant_cm3_per_molecule_and_s": {"hard spheres": [-9.6, -9.6, -9.5, -9.5]}, "ωB97M-V_log10_chance_per_collision": [0.0, 0.0, 0.0, 0.0], "ωB97M-V_limited_at_300_°C_by": "the reactants' meeting, so this is only a ceiling, and the need to line up can make the real rate far lower"}, "doubts": ["A single product has to lose its energy in collisions, so at a reactor's low pressure the rate can be far lower, or the product may fall apart in another way.", "Some of these results are doubtful; see the notes after them."], "notes_on_the_results": {"doubts": ["Rh(acac) is lower as a singlet in PW6B95-D3(BJ) (4 kJ/mol) and r²SCAN-D4 (6 kJ/mol), but every method's values are for the triplet.", "A stage of the singlet path has no saddle in DFT, and its rate takes that stage to be no bottleneck.", "The rate is the singlet path's, which the reactants in their lowest spins can reach only by a change of spin. That crossing wasn't calculated, and can make it far slower."]}, "run_times": ["search over shapes, conformers and spins, with the learned potential OrbMol-v2, 3 runs (2 to 17 atoms): 7 to 69 s each on 4 vCPUs (Intel Xeon).", "ωB97X-D3(BJ) relaxations and vibrations, and single points in four functionals, in PySCF, 2 runs (15 to 17 atoms): 2,084 to 3,224 s each on 8 vCPUs (AMD EPYC).", "ωB97X-D3(BJ) relaxations and vibrations, and single points in four functionals, in PySCF (2 atoms): 11 s on 4 vCPUs (AMD EPYC).", "search for a reaction's path, with the learned potential OrbMol-v2, 2 runs (17 atoms): 137 to 365 s each on 16 vCPUs (AMD EPYC, Intel Xeon).", "ωB97X-D3(BJ) single points along a path, and a saddle search from its top, in PySCF (17 atoms): 10,196 s on 8 vCPUs (AMD EPYC).", "ωB97X-D3(BJ) single points along a path, in PySCF (17 atoms): 3,813 s on 8 vCPUs (AMD EPYC).", "ωB97X-D3(BJ) relaxation of a complex, its vibrations, and single points in four functionals, in PySCF (17 atoms): 4,819 s on 8 vCPUs (AMD EPYC).", "CCSD(T) in a triple-zeta basis, and MP2 in that and a quadruple-zeta one, in PySCF, 2 runs (15 to 17 atoms): 11,372 to 16,687 s each on 32 vCPUs (AMD EPYC).", "CCSD(T) in a triple-zeta basis, and MP2 in that and a quadruple-zeta one, in PySCF (2 atoms): 5 s on 4 vCPUs (AMD EPYC)."]}